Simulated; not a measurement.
{"film": "amorphous In–Zn oxide (In:Zn = 1:2)", "defect": "an oxygen vacancy", "series": "Oxygen vacancies in amorphous In–Zn oxide (In:Zn = 1:2), from site to site", "method": "Plane-wave PAW DFT in our DFT code, at the one k-point (¼, ¼, ¼) and at the film's own fixed lattice. r²SCAN found the structures, with the middle of a smooth cutoff at 330 eV in the searches and then at 540 eV. HSE06, DD-PBE0 and HISS are single points at those structures, at 510 eV. DD-PBE0 has 1/ε∞ = 0.249 of exact exchange, by the film's calculated ε∞, and HISS is a double range-separated hybrid. An even number of electrons was relaxed without spin, and then tested for a lower magnetic state in r²SCAN, but in the hybrids only at saddles with a narrow gap. \"HSE06, relaxed\" is no single point, but has each structure converged again in HSE06. At each charge DFT relaxed starting structures about the site, and for a full shell that stayed there a learned potential proposed more. The lowest form at the site was taken, which needn't be the lowest in the cell. Where hops were searched, it then settled, step by step, into any lower minimum that it reaches with its electrons kept, either over less than 0.2 eV or, if that minimum is no hop away, by a way no higher than its lowest hop. Values are for the settled form unless they say otherwise. A vacancy lies at that O site of the perfect film which is left over when all O are matched to those by the least movement, so it can move while trapped electrons stay on some of the same metals. An ionised one often settles at another site, and its main level then includes that move. Annealing, which wasn't done, would let an ionised one find lower sites and the glass close up further about it, and so raise its levels. A hop moves an O or H by over 1.5 Å to another site, or changes what an H is bonded to. It keeps any trapped electrons at every minimum and saddle on its way, and in r²SCAN has a barrier back of at least 0.15 eV. Its barrier is r²SCAN's highest saddle over the start, with no zero-point energy or correction for images. Where it has several, those within 0.1 eV of that one were tested too, and some lower ones, as where its prefactor is large. Its rate adds the waiting time over any of them that lengthens the wait by a quarter or more in some method. An untested one may still be the slowest. A rate is along that one way, and counts no time in any minimum but the start. A hop's end may fall further. A single hop may be undone, so these aren't the activation energies of diffusion. Climbing-image nudged elastic bands (NEBs) ran towards the likeliest neighbouring minima. A saddle was sought at each hump, and any that converged was relaxed down both sides, until saddles, or NEBs with no hump, joined the two ends, or a few rounds had run. The lowest hops found are given, with each sort of end in turn. Rates are from harmonic transition-state theory with quantum modes and no thermal expansion, times Skodje and Truhlar's tunnelling factor for a parabolic barrier. A prefactor is one saddle's rate divided by exp(−barrier/kT), so it includes the zero-point energy, which the barrier leaves out. Every method's rate has r²SCAN's prefactor, in which any other mode within 15 cm⁻¹ of zero counts as 15. The modes are the whole cell's, at the lower cutoff. Structures and charges are r²SCAN's. In, Ga and Zn count as bonded to O within 2.65, 2.35 and 2.5 Å, and to H within 2.45, 2.2 and 2.25. A bond to O is broken or made if it passes that by 0.15 Å on both sides. Coordinates are in Å from the O, the vacant site, the H or the middle of two H.", "film's_making": "The film is modelled by 7 cubic, periodic and stoichiometric cells of 156 atoms, with no surface and no hydrogen of their own. A learned potential cooled each from a melt, at 10 K/ps from 1,900 to 700 K, at no pressure. 1 more of this film's cells was dropped for beginning to crystallise. r²SCAN relaxed the cells to zero pressure, though a cube keeps a shear stress of about 1 GPa, and aged them: it put a vacancy (neutral, and +2) or a proton at each O, or a hydride beside each metal atom, relaxed, undid that and relaxed again, and kept any form that was over 0.04 eV lower with no O–O or metal–metal bond. A wider search can still find lower ones. A sputtered or ALD film isn't made so, and its structure may differ.", "known_errors": "At 34 sites r²SCAN's search was repeated with twice the effort and another seed. Of their 50 lowest barriers, 37 stayed within 0.05 eV. The rest moved by a median of 24%, and three several-fold, mostly as the defect began in another form. At the full cutoff and with opposite finite differences, 12 hops' r²SCAN prefactors moved by 0.08 of a decade (root mean square; 20%), but the harmonic approximation itself wasn't tested. Converged again in cells eight times as large, in r²SCAN at the lower cutoff, 61 barriers moved by 0.10 eV (root mean square; 12% of their mean), and most where the defect rearranges the film widely. Nine more had saddles whose filled level lay over r²SCAN's conduction edge or within 0.3 eV of it, and at least four of those ionised. Even with their electrons kept at the defect, the nine fell by 25% on average (17% in HSE06 at those structures), and two by over 75%. At the same structures, 31 r²SCAN barriers differed in VASP by 0.05 eV (root mean square; 6%). Against the RPA at the same structures, 36 barriers of defects with H were on average 12% lower in r²SCAN, and 7 to 8% in HSE06 and DD-PBE0, while HISS's scattered by 12%. For 24 of bare vacancies, the root mean square difference was 5% in HSE06 and DD-PBE0, 10% in r²SCAN and 14% in HISS. ", "lab_check": "We found no measured barrier or rate that is known to be this defect's, so these values are unchecked. Models of films' anneals and transistors' drift that were built on like calculations have missed their tests against measurements.", "cell": {"atoms": "In24 Zn48 O84", "side_Å": 12.44, "film's_density_g/cm³": 6.17}, "site": "cell 3, site 138 (In2Zn2), an O that was chosen at random, apart from its cell's others", "charges": [{"charge": "+2", "start": {"vacant_O_site_in_the_perfect_film": {"its_metals_(and_how_many_O_each_has)": "Zn at 2.02 Å (4 O), Zn at 2.07 Å (5 O), In at 2.14 Å (5 O), In at 2.33 Å (6 O)", "Bader_charge_e": -1.29, "electron's_potential_energy_over_the_mean_at_O_eV": -0.01}}, "search": "14 relaxations at neighbouring places, 35 NEBs and 36 saddles", "hops": [{"hop": "the vacancy moves", "saddles_on_the_way": 3, "at_the_highest": "a rearrangement on the way", "film's_change": {"furthest_move": "O by 3.11 Å", "move_over_0.5_Å": "9 O, 2 In and 5 Zn", "bonds_broken": "3 In–O and 10 Zn–O", "bonds_made": "3 In–O and 6 Zn–O"}, "saddle": {"its_unstable_mode_moves_most": "O", "moving_O's_metals": "Zn at 1.94 Å (4 O), Zn at 1.97 Å (4 O), In at 2.21 Å (6 O)", "atoms_within_3.5_Å_of_the_moving_O_xyz": "O 0.00 0.00 0.00; Zn -0.20 -1.61 -1.07; Zn 1.03 1.47 -0.80; In -1.30 -0.59 1.69; O -2.24 -1.83 0.05; Zn 2.82 -0.61 0.37; O 2.63 0.38 -1.21; O -2.55 1.04 0.97; Zn 0.67 1.71 2.38; O 1.52 2.52 0.87; O 0.83 -1.32 -2.68; In -2.98 0.00 -0.86; O -0.26 -2.44 2.10; O -0.48 0.57 3.23; O 0.10 -3.43 -0.47; Zn 1.34 -3.06 1.05", "imaginary_wavenumber_cm⁻¹": 79}, "end": {"metals_about_the_emptied_site": "InZn3"}, "end_over_the_start_eV": {"r²SCAN": -0.38, "HSE06": -0.43, "DD-PBE0": -0.43, "HISS": -0.52, "HSE06, relaxed": -0.43}, "barrier_eV": {"r²SCAN": 0.32, "HSE06": 0.29, "DD-PBE0": 0.28, "HISS": 0.23, "HSE06, relaxed": 0.29}, "barrier's_range_across_methods": {"eV": 0.09, "percent_of_their_mean": 32}, "zero-point_change_eV": 0.0, "other_saddles_that_slow_it": [{"over_r²SCAN's_highest_eV": {"r²SCAN": -0.05, "HSE06": -0.01, "DD-PBE0": -0.01, "HISS": 0.03}, "imaginary_wavenumber_cm⁻¹": 46, "zero-point_change_eV": -0.01, "prefactor_THz": {"100 °C": 36.0, "250 °C": 38.0, "400 °C": 39.0}}], "rates": {"100 °C": {"prefactor_THz": 41.0, "log10_of_the_rate_per_second": {"r²SCAN": 9.2, "HSE06": 9.5, "DD-PBE0": 9.5, "HISS": 10.0, "HSE06, relaxed": 9.4}, "range_in_decades": 0.7}, "250 °C": {"prefactor_THz": 46.0, "log10_of_the_rate_per_second": {"r²SCAN": 10.4, "HSE06": 10.6, "DD-PBE0": 10.6, "HISS": 10.9, "HSE06, relaxed": 10.6}, "range_in_decades": 0.5}, "400 °C": {"prefactor_THz": 48.0, "log10_of_the_rate_per_second": {"r²SCAN": 11.1, "HSE06": 11.2, "DD-PBE0": 11.2, "HISS": 11.5, "HSE06, relaxed": 11.2}, "range_in_decades": 0.4}}, "notes": ["Its rates count the other saddle given too, while the barrier and the prefactor beside them are those of r²SCAN's highest alone. A height over it is from single points at both saddles, as the search left them, with spin tested only at a narrow gap. Relaxed HSE06 takes HSE06's."]}, {"hop": "the vacancy moves", "saddles_on_the_way": 1, "film's_change": {"furthest_move": "O by 2.34 Å", "move_over_0.5_Å": "7 O, 5 Zn and 2 In", "bonds_broken": "2 In–O and 8 Zn–O", "bonds_made": "2 In–O and 5 Zn–O"}, "saddle": {"its_unstable_mode_moves_most": "O", "moving_O's_metals": "Zn at 1.96 Å (4 O), Zn at 2.03 Å (5 O), In at 2.06 Å (5 O)", "atoms_within_3.5_Å_of_the_moving_O_xyz": "O 0.00 0.00 0.00; Zn 1.67 -0.50 -0.89; Zn -0.68 0.47 -1.86; In -1.20 -0.31 1.64; O 0.72 -0.66 -2.62; O -0.73 2.42 -1.25; Zn -2.39 1.87 -0.39; Zn 0.94 -2.71 1.07; O -2.21 1.63 1.52; In 0.95 3.03 -0.16; O 2.48 -1.99 0.11; O -0.33 -2.06 2.43; O -2.94 0.54 -1.77", "imaginary_wavenumber_cm⁻¹": 63}, "end": {"metals_about_the_emptied_site": "InZn2"}, "end_over_the_start_eV": {"r²SCAN": 0.05, "HSE06": 0.03, "DD-PBE0": 0.02, "HISS": -0.13, "HSE06, relaxed": 0.02}, "barrier_eV": {"r²SCAN": 0.47, "HSE06": 0.43, "DD-PBE0": 0.43, "HISS": 0.35, "HSE06, relaxed": 0.43}, "barrier's_range_across_methods": {"eV": 0.12, "percent_of_their_mean": 28}, "zero-point_change_eV": 0.02, "rates": {"100 °C": {"prefactor_THz": 13.0, "log10_of_the_rate_per_second": {"r²SCAN": 6.7, "HSE06": 7.3, "DD-PBE0": 7.2, "HISS": 8.3, "HSE06, relaxed": 7.3}, "range_in_decades": 1.6}, "250 °C": {"prefactor_THz": 15.0, "log10_of_the_rate_per_second": {"r²SCAN": 8.6, "HSE06": 9.0, "DD-PBE0": 9.0, "HISS": 9.8, "HSE06, relaxed": 9.0}, "range_in_decades": 1.1}, "400 °C": {"prefactor_THz": 16.0, "log10_of_the_rate_per_second": {"r²SCAN": 9.7, "HSE06": 10.0, "DD-PBE0": 10.0, "HISS": 10.6, "HSE06, relaxed": 10.0}, "range_in_decades": 0.9}}}, {"hop": "the vacancy moves", "saddles_on_the_way": 1, "film's_change": {"furthest_move": "O by 2.36 Å", "move_over_0.5_Å": "2 O and 1 Zn", "bonds_broken": "2 In–O and 2 Zn–O", "bonds_made": "1 In–O and 1 Zn–O"}, "saddle": {"its_unstable_mode_moves_most": "O", "moving_O's_metals": "Zn at 1.93 Å (4 O), In at 2.13 Å (5 O), In at 2.28 Å (6 O)", "atoms_within_3.5_Å_of_the_moving_O_xyz": "O 0.00 0.00 0.00; Zn 0.21 -0.78 1.76; In -1.60 1.36 -0.37; In 1.22 0.28 -1.91; Zn -0.75 -2.26 -1.24; O -0.75 1.18 -2.41; O 1.08 -1.92 -1.86; O -1.98 1.42 1.70; O 1.71 -1.99 1.40; Zn 1.67 2.41 0.66; O 1.66 2.41 -1.21; Zn 3.09 -0.87 0.73; O 3.21 -0.15 -1.08; O 0.79 0.39 3.31; O -3.15 0.25 -1.34; Zn -0.48 1.92 2.85; Zn 1.76 -2.99 -0.27", "imaginary_wavenumber_cm⁻¹": 128}, "end": {"metals_about_the_emptied_site": "In2Zn2"}, "end_over_the_start_eV": {"r²SCAN": 0.24, "HSE06": 0.24, "DD-PBE0": 0.23, "HISS": 0.19, "HSE06, relaxed": 0.22}, "barrier_eV": {"r²SCAN": 0.48, "HSE06": 0.5, "DD-PBE0": 0.5, "HISS": 0.5, "HSE06, relaxed": 0.51}, "barrier's_range_across_methods": {"eV": 0.03, "percent_of_their_mean": 6}, "zero-point_change_eV": -0.01, "rates": {"100 °C": {"prefactor_THz": 14.0, "log10_of_the_rate_per_second": {"r²SCAN": 6.7, "HSE06": 6.4, "DD-PBE0": 6.4, "HISS": 6.4, "HSE06, relaxed": 6.3}, "range_in_decades": 0.4}, "250 °C": {"prefactor_THz": 15.0, "log10_of_the_rate_per_second": {"r²SCAN": 8.6, "HSE06": 8.3, "DD-PBE0": 8.4, "HISS": 8.4, "HSE06, relaxed": 8.3}, "range_in_decades": 0.3}, "400 °C": {"prefactor_THz": 15.0, "log10_of_the_rate_per_second": {"r²SCAN": 9.6, "HSE06": 9.4, "DD-PBE0": 9.4, "HISS": 9.4, "HSE06, relaxed": 9.4}, "range_in_decades": 0.2}}}]}, {"charge": "0", "start": {"vacant_O_site_in_the_perfect_film": {"its_metals_(and_how_many_O_each_has)": "Zn at 2.02 Å (4 O), Zn at 2.07 Å (5 O), In at 2.14 Å (5 O), In at 2.33 Å (6 O)", "Bader_charge_e": -1.29, "electron's_potential_energy_over_the_mean_at_O_eV": -0.01}, "trapped_electrons": {"of_the_highest_filled_level": "In with 4 O has 20% (and gains 0.73 e), Zn with 3 O has 13% (and gains 0.29 e)", "closest_of_those_metals": "In–Zn at 2.65 Å, against 3.10 in the perfect film"}}, "search": "15 relaxations at neighbouring places, 12 NEBs and 16 saddles", "ionising": "It can give electrons to the conduction band. In r²SCAN the lowest such way found has its top 0.42 eV over the start. That is only an upper bound, and has no rate, since the band lies well over its true edge at this k-point. That way is lower than any hop that was found at this charge, so in r²SCAN it would probably ionise first.", "hops": [{"hop": "the vacancy moves", "saddles_on_the_way": 1, "film's_change": {"furthest_move": "O by 3.33 Å", "move_over_0.5_Å": "1 O", "bonds_broken": "1 In–O and 1 Zn–O", "bonds_made": "1 In–O and 2 Zn–O"}, "saddle": {"its_unstable_mode_moves_most": "O", "moving_O's_metals": "Zn at 1.89 Å (4 O), In at 2.02 Å (5 O), Zn at 2.43 Å (4 O)", "atoms_within_3.5_Å_of_the_moving_O_xyz": "O 0.00 0.00 0.00; Zn 0.47 -1.78 -0.45; In -1.92 0.61 0.15; Zn 1.17 0.44 -2.08; O 2.11 -1.13 -1.38; O -1.45 1.42 2.18; O -2.38 0.01 -1.84; O 1.68 0.78 2.43; In -0.18 0.04 3.15; Zn 2.29 2.11 0.81; O 0.82 -3.16 0.86; In 0.53 3.04 -1.39; O -0.09 -2.51 -2.28; Zn -2.12 -1.90 -1.96", "imaginary_wavenumber_cm⁻¹": 174}, "end": {"trapped_electrons": {"of_the_highest_filled_level": "Zn with 3 O has 18% (and gains 0.41 e), In with 5 O has 16% (and gains 0.56 e)", "closest_of_those_metals": "Zn–In at 2.79 Å, against 3.21 in the perfect film"}, "metals_about_the_emptied_site": "In3Zn"}, "end_over_the_start_eV": {"r²SCAN": -0.02, "HSE06": 0.03, "DD-PBE0": 0.03, "HISS": 0.14, "HSE06, relaxed": 0.02}, "barrier_eV": {"r²SCAN": 1.46, "HSE06": 1.62, "DD-PBE0": 1.66, "HISS": 1.93, "HSE06, relaxed": 1.6}, "barrier's_range_across_methods": {"eV": 0.48, "percent_of_their_mean": 29}, "zero-point_change_eV": -0.03, "rates": {"100 °C": {"prefactor_THz": 35.0, "log10_of_the_rate_per_second": {"DD-PBE0": -8.9, "HISS": -12.5}, "range_in_decades": 3.7}, "250 °C": {"prefactor_THz": 33.0, "log10_of_the_rate_per_second": {"DD-PBE0": -2.5, "HISS": -5.1}, "range_in_decades": 2.6}, "400 °C": {"prefactor_THz": 33.0, "log10_of_the_rate_per_second": {"DD-PBE0": 1.1, "HISS": -1.0}, "range_in_decades": 2.0}}, "notes": ["At the saddle, in r²SCAN, HSE06 and relaxed HSE06, the highest filled level lies over the conduction edge or within 0.3 eV of it, so in a larger cell the band may take its electrons.", "At the end, in r²SCAN, the highest filled level lies over the conduction edge or within 0.3 eV of it, so in a larger cell the band may take its electrons."]}], "notes": ["At the start, in r²SCAN, the highest filled level lies over the conduction edge or within 0.3 eV of it, so in a larger cell the band may take its electrons."]}], "note_on_the_runs": "A run of rough relaxations has up to four, with the time of all and the steps of the longest.", "run_times": ["rough r²SCAN relaxations of a search, in our DFT code, 8 runs (155 atoms): 109 to 351 s each on 8 vCPUs (AMD EPYC).", "rough r²SCAN bands, with their saddles and descents, in our DFT code, 47 runs (155 atoms): 88 to 1,183 s each on 8 vCPUs (AMD EPYC, Intel Xeon).", "r²SCAN saddle search and single point, in our DFT code, 5 runs (155 atoms): 216 to 541 s each on 8 vCPUs (AMD EPYC, Intel Xeon).", "single points in HSE06, DD-PBE0, HISS, with the search for lower states, in our DFT code, 5 runs (155 atoms): 547 to 887 s each on 16 vCPUs (AMD EPYC).", "HSE06 saddle search and single point, in our DFT code, 2 runs (155 atoms): 26 to 32 s each on one H100.", "r²SCAN relaxation and single point, in our DFT code, 4 runs (155 atoms): 136 to 308 s each on 8 vCPUs (AMD EPYC, Intel Xeon).", "HSE06 relaxation and single point, in our DFT code (155 atoms): 497 s on 16 vCPUs (Intel Xeon).", "the whole cell's rough r²SCAN force constants, by finite differences, in our DFT code, 7 runs (155 atoms): 145 to 164 s each on one H100.", "HSE06 saddle search and single point, in our DFT code, 2 runs (155 atoms): 521 to 559 s each on 16 vCPUs (AMD EPYC).", "HSE06 relaxation and single point, in our DFT code, 3 runs (155 atoms): 21 to 28 s each on one H100.", "single points in HSE06, DD-PBE0, HISS, with the search for lower states, in our DFT code, 3 runs (155 atoms): 35 to 104 s each on one H100.", "the whole cell's rough r²SCAN force constants, by finite differences, in our DFT code (155 atoms): 11,160 s on 4 vCPUs (AMD EPYC).", "single points in r²SCAN, HSE06, DD-PBE0, HISS, with the search for lower states, in our DFT code, 3 runs (155 atoms): 41 to 102 s each on one H100."]}